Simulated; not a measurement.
{"film": "amorphous In–Ga oxide (In:Ga = 1:1)", "defect": "one added O", "method": "Plane-wave PAW DFT in our DFT code, at the one k-point (¼, ¼, ¼) and at the film's own fixed lattice. r²SCAN found the structures, with the middle of a smooth cutoff at 330 eV in the searches and then at 540 eV. HSE06, DD-PBE0 and HISS are single points at those structures, at 510 eV. DD-PBE0 has 1/ε∞ = 0.275 of exact exchange, by the film's calculated ε∞, and HISS is a double range-separated hybrid. An even number of electrons was relaxed without spin, and then tested for a lower magnetic state in r²SCAN, but in the hybrids only at a peroxide's saddles with a narrow gap. \"HSE06, relaxed\" is no single point, but has each structure converged again in HSE06. At each charge DFT relaxed starting structures about the site. Where a first round of those gave a form of the wanted sort, with an even number of electrons, a learned potential proposed more. The lowest form of that sort was taken, which needn't be the lowest in the cell. Where hops were searched, it then settled, step by step, into any lower minimum that it reaches with its charge kept, either over less than 0.2 eV or, if that minimum is no hop away, by a way no higher than its lowest hop. The film wasn't annealed about it. At −2 the added O is an oxide ion like the rest, and is taken to be the one that is left over when all O are matched to the perfect film's sites by the least movement. At 0 two O are bonded, as a peroxide. The first starts lay within about 3.5 Å of the chosen O, and were followed wherever they relaxed to. The charge −1, which has one hole within 4.2 Å of the added O, was searched from their forms. A single hole counts as trapped if two atoms have at least 0.45 of its spin in r²SCAN, by Hirshfeld's moments. r²SCAN tends to spread a hole, and to distort the film too little about it. It may find none where a hybrid would, and the hybrids' single points may bind one too weakly. That, or a missed form, would make the correlation energy U too low. So a hole was also relaxed in HSE06 directly, with the metals pushed back from one O near the defect, and the spin set there. It began from r²SCAN's lowest minimum, or from the form with no hole, and r²SCAN's starts may include its result. In \"HSE06, relaxed\", levels and comparisons between sites take the lower of the two forms, unless that hole went over 4.2 Å away. Where it's over 0.1 eV the lower, those comparisons leave out the other methods' values that involve this charge, as a film's means always do. They leave out those values in every method where HSE06's hole didn't stay at the defect, and r²SCAN's lies over 0.2 eV above one that spread or went elsewhere. A hop moves the defect by over 1.5 Å, or changes which anions are bonded to each other. It keeps its charge all the way, and in r²SCAN has a barrier back of at least 0.15 eV. Ways on which the charge leaves for a band weren't aimed at, and don't count. An oxide ion often moves by pushing on the next, so any O within 3 Å of it may make that move. But where the spare's own place moves no more than 1.5 Å, it's called a rearrangement, and isn't ranked among the ion's hops. A peroxide's paths were searched without spin, so a lower one on which its two holes part would be missed. A hop's barrier is r²SCAN's highest saddle over the start, with no zero-point energy or correction for images. Where it has several, those within 0.1 eV of that one were tested too, and some lower ones, as where its prefactor is large. So was every saddle at which a peroxide's bond is over 1.6 Å long, or shared with a third O, as the hybrids raise those. Its rate adds the waiting time over any of them that lengthens the wait by a quarter or more in some method. An untested one may still be the slowest. A rate is along that one way, and counts no time in any minimum but the start. A hop's end may fall further. A single hop may be undone, so these aren't the activation energies of diffusion. Rates are from harmonic transition-state theory with quantum modes and no thermal expansion, times Skodje and Truhlar's tunnelling factor for a parabolic barrier. A prefactor is one saddle's rate divided by exp(−barrier/kT), so it includes the zero-point energy, which the barrier leaves out. Every method's rate has r²SCAN's prefactor, in which any other mode within 15 cm⁻¹ of zero counts as 15. A hop is a site's lowest of its sort in r²SCAN, even where the defect would sooner ionise. A site has no value where none of that sort was converged, and may have none where its search suggests a lower one, so those that have one needn't be typical. Nor has it one in a method in which the hop is shallow, with a filled level at its start or a counted saddle over the conduction edge or within 0.3 eV of it. Of a site's hops that end with the same sort of bonds among anions, only the lowest counts, and none does where a lower way was left unjoined. Two sites that lead to one form and hop count once. Each quantity is over the sites that have it in all the methods shown, if there are at least four, and a method that lacks over a fifth of its sites isn't shown. Any groups are by the metals about the defect's anion at the start.", "film's_making": "The film is modelled by 8 cubic, periodic and stoichiometric cells of 180 atoms, with no surface and no hydrogen of their own. A learned potential cooled each from a melt, at 10 K/ps from 1,900 to 700 K, at no pressure. r²SCAN relaxed the cells to zero pressure, though a cube keeps a shear stress of about 1 GPa, and aged them: it put a vacancy (neutral, and +2) or a proton at each O, or a hydride beside each metal atom, relaxed, undid that and relaxed again, and kept any form that was over 0.04 eV lower with no O–O or metal–metal bond. A wider search can still find lower ones. A sputtered or ALD film isn't made so, and its structure may differ.", "known_errors": {"hops": "At 14 sites of seven such defects in two compositions, r²SCAN's search was repeated with about twice the starts and paths. Two, of F and Cl in an O's place, found lower starts and hadn't ended. Of the others' 14 lowest barriers, eight stayed within 0.05 eV, and six fell, by 3 to 23%, so a lower hop is often missed. Converged again in cells four times as large, in r²SCAN at the lower cutoff, 13 barriers moved by 0.06 eV (root mean square; 4% of their mean), and one of them by about 20%. Another, which moves 26 atoms, didn't converge there. At the same structures, 94 r²SCAN barriers, none of them O₂'s, differed in VASP by 0.05 eV (root mean square; 4% of their mean), and the oxide ion's by 9%. Against the RPA at the same structures, 131 barriers of F, Cl, N₂ and the oxide ion differed by 8% in r²SCAN, 4% in HSE06, 5% in DD-PBE0 and 14% in HISS (root mean squares, over their mean of 1.3 eV). But 31 of a peroxide were on average 5% under the RPA's in r²SCAN, and 28% over it in HSE06, 33% in DD-PBE0 and 55% in HISS. These defects' prefactors weren't tested, and nor was the harmonic approximation."}, "lab_check": {"hops": "We know of no measured barrier or rate that is surely this defect's, so these values are unchecked."}, "density_g/cm³": 6.02, "sites": "16 in 8 cells, each an O that was chosen at random, apart from its cell's others", "of_which_are_in_a_lower_form_of_their_cell,_to_which_the_defect_led,_and_needn't_be_typical": 1, "sites_at_which_a_hop_was_found,_by_charge": {"−2": 16, "0": 16}, "the barrier of the lowest hop found at charge −2 (the spare oxide ion moves on), in eV": {"sites": 13, "mean": {"r²SCAN": 0.79, "HSE06": 0.8, "DD-PBE0": 0.81, "HISS": 0.86, "HSE06, relaxed": 0.8}, "standard_deviation": {"r²SCAN": 0.34, "HSE06": 0.32, "DD-PBE0": 0.32, "HISS": 0.36, "HSE06, relaxed": 0.32}, "least": {"r²SCAN": 0.22, "HSE06": 0.23, "DD-PBE0": 0.25, "HISS": 0.3, "HSE06, relaxed": 0.22}, "most": {"r²SCAN": 1.38, "HSE06": 1.39, "DD-PBE0": 1.4, "HISS": 1.45, "HSE06, relaxed": 1.38}, "HSE06's_mean_by_the_metals": {"In2Ga2": "0.90 at 6 sites", "InGa2": "0.86 at 4 sites"}, "note": "At 5 of them, in some method and with electrons at the conduction edge, the defect may sooner change its charge."}, "log10 of the rate per second of the lowest hop found at charge −2 (the spare oxide ion moves on), at 100 °C": {"sites": 13, "mean": {"r²SCAN": 2.5, "HSE06": 2.4, "DD-PBE0": 2.3, "HISS": 1.6, "HSE06, relaxed": 2.4}, "standard_deviation": {"r²SCAN": 4.3, "HSE06": 3.9, "DD-PBE0": 3.9, "HISS": 4.2, "HSE06, relaxed": 3.9}}, "log10 of the rate per second of the lowest hop found at charge −2 (the spare oxide ion moves on), at 250 °C": {"sites": 13, "mean": {"r²SCAN": 5.5, "HSE06": 5.5, "DD-PBE0": 5.4, "HISS": 4.9, "HSE06, relaxed": 5.5}, "standard_deviation": {"r²SCAN": 3.0, "HSE06": 2.7, "DD-PBE0": 2.7, "HISS": 2.9, "HSE06, relaxed": 2.7}}, "log10 of the rate per second of the lowest hop found at charge −2 (the spare oxide ion moves on), at 400 °C": {"sites": 13, "mean": {"r²SCAN": 7.2, "HSE06": 7.2, "DD-PBE0": 7.1, "HISS": 6.8, "HSE06, relaxed": 7.2}, "standard_deviation": {"r²SCAN": 2.3, "HSE06": 2.1, "DD-PBE0": 2.1, "HISS": 2.1, "HSE06, relaxed": 2.1}}, "the barrier of the lowest hop found at charge 0 (the O–O bond passes to another pair of O), in eV": {"sites": 16, "mean": {"r²SCAN": 0.9, "HSE06": 1.24, "DD-PBE0": 1.29, "HISS": 1.52, "HSE06, relaxed": 1.24}, "standard_deviation": {"r²SCAN": 0.23, "HSE06": 0.26, "DD-PBE0": 0.27, "HISS": 0.33, "HSE06, relaxed": 0.26}, "least": {"r²SCAN": 0.54, "HSE06": 0.88, "HSE06, relaxed": 0.88}, "most": {"r²SCAN": 1.41, "HSE06": 1.83, "DD-PBE0": 1.9, "HISS": 2.2, "HSE06, relaxed": 1.84}, "note": "At 16 of them, in some method and with electrons at the conduction edge, the defect may sooner change its charge."}, "log10 of the rate per second of the lowest hop found at charge 0 (the O–O bond passes to another pair of O), at 100 °C": {"sites": 16, "mean": {"r²SCAN": 1.0, "HSE06": -3.8, "DD-PBE0": -4.6, "HISS": -7.8, "HSE06, relaxed": -3.9}, "standard_deviation": {"r²SCAN": 2.8, "HSE06": 3.0, "DD-PBE0": 3.0, "HISS": 3.4, "HSE06, relaxed": 3.0}}, "log10 of the rate per second of the lowest hop found at charge 0 (the O–O bond passes to another pair of O), at 250 °C": {"sites": 16, "mean": {"r²SCAN": 4.4, "HSE06": 1.0, "DD-PBE0": 0.4, "HISS": -1.9, "HSE06, relaxed": 0.9}, "standard_deviation": {"r²SCAN": 2.0, "HSE06": 2.0, "DD-PBE0": 2.1, "HISS": 2.4, "HSE06, relaxed": 2.1}}, "log10 of the rate per second of the lowest hop found at charge 0 (the O–O bond passes to another pair of O), at 400 °C": {"sites": 16, "mean": {"r²SCAN": 6.3, "HSE06": 3.7, "DD-PBE0": 3.2, "HISS": 1.4, "HSE06, relaxed": 3.6}, "standard_deviation": {"r²SCAN": 1.5, "HSE06": 1.5, "DD-PBE0": 1.6, "HISS": 1.8, "HSE06, relaxed": 1.6}}}